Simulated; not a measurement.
{"material": "P-3m1 La₂O₂S(0001) on C2/m CuNbO₃(110)", "family": "junctions of semiconductors and insulators", "design": {"substrate": "CuNbO3", "film": "La2O2S", "fit": 1}, "method": "One abrupt interface between two stoichiometric slabs in vacuum, at 0 K, with the film strained to the substrate. Indices are on the axes of each space group's standard setting. Each crystal was relaxed beforehand in r²SCAN+rVV10 in VASP. The learned potential PET-MAD ranked its faces and endings, and with D3 chose the arrangement, and but for magnetic metals and some other magnets set the film's thinning and inner displacements and each slab's far face, which DFT holds as they are. r²SCAN+rVV10 in our DFT code (PAW, 480 eV, dipole correction) relaxed up to 6 Å on each side of the interface, and the same atoms of each slab alone, for up to three pairs of endings. The values are those of the pair with the highest work of separation less the cost of its two cuts, which is the potential's less what the bare slabs gain in DFT. Band edges are those of the unstrained bulk crystals in HSE06, plus any spin–orbit shift from r²SCAN in VASP, lined up by the atoms' potentials in each slab's middle, and followed to the interface along any field there.", "check_against_measurements": {"summary": "The valence offsets were compared with published measurements on 103 pairs, whatever face was measured, and the conduction offsets on 40, many of them derived from measured gaps. They were 0.91 and 0.93 eV off (root mean square). Half of the valence offsets were within 0.38 eV, but 19 missed by over 1 eV, and the worst by 3.9 eV. Sorted afterwards, those with a face that is said to be made neutral by a partly filled plane, or with a warning of a field, did no better than predicting no change, and those with a gap of over 6 eV were about 1.2 eV off. The work and the dipole are unchecked. About a fifth of the library was added after this comparison: most of its magnets, ordered alloys and semimetals, every crystal of over 24 atoms, and those with Pr, Nd or a noble gas.", "properties": {"valence offset": {"bar": "missed, with a mean error in a change of 0.92 eV, against a bar of 0.35 and 1.76 for predicting no change", "least_change_taken_as_resolved": "0.95 eV"}, "conduction offset": {"bar": "missed, with a mean error in a change of 0.70 eV, against a bar of 0.35 and 1.42 for predicting no change", "least_change_taken_as_resolved": "0.95 eV"}}}, "warnings": ["Nothing tests how far the two crystals would react in time, or whether this interface could be grown. Other faces, endings or oxygen contents can give very different values."], "caution": "Some of these results are doubtful; see the notes after them.", "substrate": {"formula": "CuNbO3", "space_group": "C2/m", "lattice_lengths_A": [9.458, 8.445, 6.685], "face": "(110)", "cells_in_the_ending": 1, "outer_planes_before_relaxing": "O, CuO at 0.5 Å, CuNbO at 0.9 Å, NbO at 1.2 Å", "on_the_relaxed_bare_face": "each element's outermost atom lies at a depth of 0.0 Å for O, 0.4 Å for Cu and 0.8 Å for Nb", "hse06_gap_eV": 2.24, "r2scan_rvv10_gap_without_spin_orbit_coupling_eV": 1.28, "spin_orbit_coupling_included": true, "bare_ionisation_energy_eV": 6.62, "bare_electron_affinity_eV": 4.38}, "film": {"formula": "La2O2S", "space_group": "P-3m1", "lattice_lengths_A": [4.042, 4.042, 6.931], "face": "(0001)", "cells_in_the_ending": 1, "outer_planes_before_relaxing": "O, La at 0.6 Å, S at 2.6 Å", "on_the_relaxed_bare_face": "each element's outermost atom lies at a depth of 0.0 Å for O, 0.6 Å for La and 2.5 Å for S", "note": "The lattice lengths are the unstrained crystal's, and the bare levels the strained film's.", "hse06_gap_eV": 4.08, "r2scan_rvv10_gap_without_spin_orbit_coupling_eV": 3.34, "spin_orbit_coupling_included": true, "bare_ionisation_energy_eV": 5.58, "bare_electron_affinity_eV": 1.5}, "fit": "6 cells of La₂O₂S(0001) on 2 of CuNbO₃(110), with [1-100] along [001], in 84.7 Å² and 250 atoms; the film is strained by +4.7% and −4.7% in the plane and +0.3% along its normal", "values": {"valence_offset_eV": -0.69, "conduction_offset_eV": 1.15, "work_of_separation_J_per_m2": 1.33, "shortest_distance_across_A": 1.94, "interface_dipole_eV": -1.73, "alignment": "straddling (type I), with the lower conduction edge in CuNbO₃ and the higher valence edge in CuNbO₃"}, "standard_errors": {"work_of_separation_J_per_m2": 0.05, "valence_offset_eV": 0.19, "conduction_offset_eV": 0.19, "interface_dipole_eV": 0.03, "shortest_distance_across_A": 0.03}, "definitions": {"valence_offset_eV": "The film's valence edge less the substrate's.", "conduction_offset_eV": "The film's conduction edge less the substrate's.", "work_of_separation_J_per_m2": "The energy to part the interface into two relaxed slabs, with the film still strained.", "shortest_distance_across_A": "The shortest distance between an atom of the substrate and one of the film.", "interface_dipole_eV": "How far joining raises the film's levels against the substrate's, from where a common vacuum level puts them.", "standard_errors": "Rough allowances for tied endings, a field in a slab, charge in r²SCAN's bands or a semimetal's gap on the k-mesh. They aren't statistical, and leave out the method's own error."}, "search": ["the learned potential PET-MAD, with D3's dispersion, relaxed 32 placings of 2 pairs of endings, and has a work of separation of 1.39 J/m² for this one", "CuNbO₃ ends, before relaxing and in one cell of its face, in O, CuO at 0.5 Å, CuNbO at 0.9 Å, NbO at 1.2 Å", "La₂O₂S ends, before relaxing and in one cell of its face, in O, La at 0.6 Å, S at 2.6 Å"], "other_endings": ["in the same DFT with CuNbO₃ ending in O, O at 0.9 Å, CuNbO at 1.4 Å, NbO at 1.7 Å, which ranks 0.06 J/m² behind: valence offset −0.32 eV, conduction offset +1.53 eV, dipole −1.78 eV and work of separation 1.23 J/m², with a bare ionisation energy of 7.04 eV for CuNbO₃ and O–Nb nearest across (its joined cell's furthest atom, of O, moved 1.88 Å; less sure, for a rearranged joined cell)", "another pair of endings ties with the first, in this ranking or in the potential's alone, so its values could have come first"], "bonding": "shortest distance across 1.94 Å (O–Nb, the film's atom first); contacts within 1.17 times their covalent radii and 0.7 Å of both atoms' shortest: O–Nb 4.7 per nm² at 1.94–2.18 Å, La–O 13.0 per nm² at 2.44–3.06 Å", "structure": {"cell_A": [[0.178, 6.682, 0.0], [-12.68, 0.0, 0.0], [0.0, 0.0, 60.48]], "symbols": "O O Cu Nb O Cu Nb O O O O O O Nb Cu O Nb Cu O O O O Cu Nb O Cu Nb O O O O O O Nb Cu O Nb Cu O O O O Cu Nb O Cu Nb O O O O O O Nb Cu O Nb Cu O O O O Cu Nb O Cu Nb O O O O O O Nb Cu O Nb Cu O O O O Cu Nb O Cu Nb O O O O O O Nb Cu O Nb Cu O O O O Cu Nb O Cu Nb O O O O O O Nb Cu O Nb Cu O O O O Cu Nb O Cu Nb O O O O O O Nb Cu O Nb Cu O O O O Cu Nb O Cu Nb O O O O O O Nb Cu O Nb Cu O O O La S La O O La S La O O La S La O O La S La O O La S La O O La S La O O La S La O O La S La O O La S La O O La S La O O La S La O O La S La O O La S La O O La S La O O La S La O O La S La O O La S La O O La S La O", "substrate_atoms": 160, "positions_from_the_learned_potential_A": [[-4.19, 4.81, 7.92], [-1.85, 3.45, 8.35], [-3.48, 6.42, 8.34], [-3.86, 3.26, 8.81], [-5.6, 2.47, 8.57], [-1.15, 5.12, 8.45], [-0.99, 1.79, 9.09], [-2.98, 1.39, 8.76], [-0.61, 0.06, 8.7], [-3.81, 3.65, 10.61], [-0.99, 2.05, 10.97], [-4.36, 6.18, 11.92], [-1.79, 4.63, 12.27], [-3.81, 4.52, 12.36], [-3.71, 0.95, 12.57], [-5.56, 3.62, 12.65], [-0.91, 2.86, 12.7], [-1.1, 6.21, 12.97], [-2.96, 2.52, 13.13], [-0.46, 1.11, 13.54], [-3.65, 4.68, 14.37], [-1.14, 3.28, 14.76], [-2.85, 6.26, 14.94], [-3.19, 2.92, 15.23], [-4.9, 2.17, 15.27], [-0.43, 4.86, 15.36], [-0.3, 1.32, 15.56], [-2.33, 1.16, 15.63], [-5.99, 6.34, 16.02], [-3.03, 3.71, 16.91], [-0.37, 2.22, 17.3], [-3.57, 6.28, 18.18], [-1.07, 4.78, 18.57], [-3.1, 4.61, 18.64], [-2.96, 1.07, 18.85], [-4.84, 3.76, 18.94], [-0.2, 3.01, 18.98], [-0.37, 6.36, 19.27], [-2.26, 2.65, 19.44], [-6.09, 1.26, 19.84], [-2.94, 4.83, 20.67], [-0.43, 3.43, 21.06], [-2.13, 6.41, 21.24], [-2.48, 3.07, 21.52], [-4.18, 2.32, 21.57], [-6.06, 5.01, 21.65], [-5.92, 1.47, 21.86], [-1.61, 1.31, 21.93], [-5.27, 6.48, 22.32], [-2.31, 3.86, 23.2], [-6.0, 2.37, 23.6], [-2.86, 6.43, 24.48], [-0.35, 4.93, 24.87], [-2.39, 4.76, 24.94], [-2.25, 1.22, 25.15], [-4.12, 3.91, 25.23], [-5.83, 3.16, 25.28], [-6.0, 6.51, 25.56], [-1.54, 2.8, 25.74], [-5.37, 1.41, 26.14], [-2.22, 4.98, 26.96], [-6.04, 3.59, 27.36], [-1.38, 6.53, 27.56], [-1.78, 3.23, 27.87], [-3.46, 2.37, 27.81], [-5.38, 5.19, 28.0], [-5.21, 1.6, 28.12], [-0.86, 1.45, 28.21], [-4.61, 6.61, 28.9], [-1.8, 3.66, 29.65], [-5.39, 2.6, 29.78], [-1.85, 5.01, 31.91], [-5.97, 4.74, 31.49], [-1.82, 3.13, 31.63], [-1.25, 6.58, 31.32], [-3.69, 2.7, 31.87], [-5.66, 2.65, 31.64], [-5.16, 6.47, 30.73], [-0.87, 1.58, 31.24], [-5.82, 0.88, 32.29], [-10.53, 4.81, 7.92], [-8.19, 3.45, 8.35], [-9.82, 6.42, 8.34], [-10.2, 3.26, 8.81], [-11.94, 2.47, 8.57], [-7.49, 5.12, 8.45], [-7.33, 1.79, 9.09], [-9.32, 1.39, 8.76], [-6.95, 0.06, 8.7], [-10.15, 3.65, 10.61], [-7.33, 2.05, 10.97], [-10.7, 6.18, 11.92], [-8.13, 4.63, 12.27], [-10.15, 4.52, 12.36], [-10.05, 0.95, 12.57], [-11.9, 3.62, 12.65], [-7.25, 2.86, 12.7], [-7.44, 6.21, 12.97], [-9.3, 2.52, 13.13], [-6.8, 1.11, 13.54], [-9.99, 4.68, 14.37], [-7.48, 3.28, 14.76], [-9.19, 6.26, 14.94], [-9.53, 2.92, 15.23], [-11.24, 2.17, 15.27], [-6.77, 4.86, 15.36], [-6.64, 1.32, 15.56], [-8.67, 1.16, 15.63], [-12.33, 6.34, 16.02], [-9.37, 3.71, 16.91], [-6.71, 2.22, 17.3], [-9.91, 6.28, 18.18], [-7.41, 4.78, 18.57], [-9.44, 4.61, 18.64], [-9.3, 1.07, 18.85], [-11.18, 3.76, 18.94], [-6.54, 3.01, 18.98], [-6.71, 6.36, 19.27], [-8.6, 2.65, 19.44], [-12.43, 1.26, 19.84], [-9.28, 4.83, 20.67], [-6.77, 3.43, 21.06], [-8.47, 6.41, 21.24], [-8.82, 3.07, 21.52], [-10.52, 2.32, 21.57], [-12.4, 5.01, 21.65], [-12.26, 1.47, 21.86], [-7.95, 1.31, 21.93], [-11.61, 6.48, 22.32], [-8.65, 3.86, 23.2], [-12.34, 2.37, 23.6], [-9.2, 6.43, 24.48], [-6.69, 4.93, 24.87], [-8.73, 4.76, 24.94], [-8.59, 1.22, 25.15], [-10.46, 3.91, 25.23], [-12.17, 3.16, 25.28], [-12.34, 6.51, 25.56], [-7.88, 2.8, 25.74], [-11.71, 1.41, 26.14], [-8.56, 4.98, 26.96], [-12.41, 3.58, 27.4], [-7.74, 6.51, 27.62], [-8.12, 3.23, 27.8], [-9.75, 2.31, 27.71], [-11.76, 5.17, 28.05], [-11.54, 1.65, 28.14], [-7.21, 1.46, 28.18], [-10.99, 6.63, 28.83], [-8.09, 3.91, 29.5], [-11.28, 2.73, 29.77], [-8.04, 6.45, 30.04], [-12.3, 3.56, 32.31], [-7.91, 5.06, 31.23], [-8.09, 1.48, 30.64], [-9.88, 4.73, 31.46], [-10.76, 2.96, 31.57], [-10.6, 6.63, 30.7], [-7.74, 2.88, 31.81], [-10.59, 1.14, 32.17], [-10.06, 5.34, 52.56], [-7.91, 6.44, 52.0], [-10.16, 0.88, 50.02], [-10.05, 5.32, 48.06], [-7.92, 6.37, 47.43], [-10.04, 5.36, 45.65], [-7.91, 6.42, 45.01], [-10.17, 0.85, 43.06], [-10.05, 5.31, 41.11], [-7.92, 6.37, 40.48], [-10.04, 5.36, 38.7], [-7.92, 6.4, 38.05], [-10.09, 0.84, 36.04], [-10.23, 5.39, 33.99], [-7.97, 5.86, 32.99], [-5.83, 5.34, 52.56], [-3.68, 6.44, 52.0], [-5.94, 0.88, 50.02], [-5.82, 5.32, 48.06], [-3.7, 6.37, 47.43], [-5.82, 5.36, 45.65], [-3.69, 6.42, 45.01], [-5.95, 0.85, 43.06], [-5.83, 5.31, 41.11], [-3.7, 6.37, 40.48], [-5.82, 5.36, 38.7], [-3.69, 6.41, 38.07], [-6.05, 0.84, 36.08], [-5.66, 5.44, 33.99], [-3.59, 6.34, 33.85], [-8.03, 2.0, 52.56], [-5.89, 3.1, 52.0], [-7.96, 4.22, 50.02], [-8.02, 1.98, 48.06], [-5.9, 3.03, 47.43], [-8.02, 2.02, 45.65], [-5.89, 3.07, 45.01], [-7.97, 4.19, 43.06], [-8.03, 1.97, 41.11], [-5.9, 3.03, 40.48], [-8.02, 2.02, 38.7], [-5.9, 3.08, 38.05], [-7.97, 4.21, 36.03], [-8.06, 2.07, 34.09], [-5.78, 3.13, 33.64], [-1.6, 5.34, 52.56], [-12.14, 6.44, 52.0], [-1.71, 0.88, 50.02], [-1.59, 5.32, 48.06], [-12.15, 6.37, 47.43], [-1.59, 5.36, 45.65], [-12.14, 6.42, 45.01], [-1.72, 0.85, 43.06], [-1.6, 5.31, 41.11], [-12.15, 6.37, 40.48], [-1.59, 5.36, 38.7], [-12.14, 6.4, 38.07], [-1.72, 0.85, 36.21], [-1.58, 5.28, 34.27], [-12.27, 6.36, 33.82], [-3.81, 2.0, 52.56], [-1.66, 3.1, 52.0], [-3.74, 4.22, 50.02], [-3.79, 1.98, 48.06], [-1.67, 3.03, 47.43], [-3.79, 2.02, 45.65], [-1.66, 3.07, 45.01], [-3.74, 4.19, 43.06], [-3.8, 1.97, 41.11], [-1.67, 3.03, 40.48], [-3.79, 2.02, 38.7], [-1.67, 3.07, 38.08], [-3.78, 4.15, 36.18], [-3.8, 1.85, 34.31], [-1.76, 2.89, 33.63], [-12.26, 2.0, 52.56], [-10.11, 3.1, 52.0], [-12.19, 4.22, 50.02], [-12.25, 1.98, 48.06], [-10.12, 3.03, 47.43], [-12.24, 2.02, 45.65], [-10.12, 3.07, 45.01], [-12.2, 4.19, 43.06], [-12.25, 1.97, 41.11], [-10.12, 3.03, 40.48], [-12.24, 2.02, 38.7], [-10.11, 3.07, 38.05], [-12.17, 4.13, 36.16], [-12.29, 1.87, 34.2], [-10.03, 3.13, 33.61]], "relaxed_positions_A": [[-4.19, 4.81, 7.92], [-1.85, 3.45, 8.35], [-3.48, 6.42, 8.34], [-3.86, 3.26, 8.81], [-5.6, 2.47, 8.57], [-1.15, 5.12, 8.45], [-0.99, 1.79, 9.09], [-2.98, 1.39, 8.76], [-0.61, 0.06, 8.7], [-3.81, 3.65, 10.61], [-0.99, 2.05, 10.97], [-4.36, 6.18, 11.92], [-1.79, 4.63, 12.27], [-3.81, 4.52, 12.36], [-3.71, 0.95, 12.57], [-5.56, 3.62, 12.65], [-0.91, 2.86, 12.7], [-1.1, 6.21, 12.97], [-2.96, 2.52, 13.13], [-0.46, 1.11, 13.54], [-3.65, 4.68, 14.37], [-1.14, 3.28, 14.76], [-2.85, 6.26, 14.94], [-3.19, 2.92, 15.23], [-4.9, 2.17, 15.27], [-0.43, 4.86, 15.36], [-0.3, 1.32, 15.56], [-2.33, 1.16, 15.63], [-5.99, 6.34, 16.02], [-3.03, 3.71, 16.91], [-0.37, 2.22, 17.3], [-3.57, 6.28, 18.18], [-1.07, 4.78, 18.57], [-3.1, 4.61, 18.64], [-2.96, 1.07, 18.85], [-4.84, 3.76, 18.94], [-0.2, 3.01, 18.98], [-0.37, 6.36, 19.27], [-2.26, 2.65, 19.44], [-6.09, 1.26, 19.84], [-2.94, 4.83, 20.67], [-0.43, 3.43, 21.06], [-2.13, 6.41, 21.24], [-2.48, 3.07, 21.52], [-4.18, 2.32, 21.57], [-6.06, 5.01, 21.65], [-5.92, 1.47, 21.86], [-1.61, 1.31, 21.93], [-5.27, 6.48, 22.32], [-2.31, 3.86, 23.2], [-6.0, 2.37, 23.6], [-2.86, 6.43, 24.48], [-0.35, 4.93, 24.87], [-2.39, 4.76, 24.94], [-2.25, 1.22, 25.15], [-4.12, 3.91, 25.23], [-5.83, 3.16, 25.28], [-6.0, 6.51, 25.56], [-1.54, 2.8, 25.74], [-5.37, 1.41, 26.14], [-2.22, 4.98, 26.96], [-6.05, 3.6, 27.34], [-1.38, 6.54, 27.51], [-1.8, 3.22, 27.85], [-3.44, 2.31, 27.78], [-5.41, 5.17, 28.06], [-5.22, 1.63, 28.15], [-0.85, 1.44, 28.19], [-4.71, 6.62, 28.94], [-1.79, 3.65, 29.62], [-5.35, 2.77, 29.7], [-1.79, 5.0, 31.86], [-5.96, 4.78, 31.45], [-1.8, 3.13, 31.62], [-1.2, 6.61, 31.36], [-3.68, 2.69, 31.84], [-5.64, 2.68, 31.6], [-5.25, 6.69, 30.77], [-0.83, 1.6, 31.16], [-5.83, 0.93, 32.38], [-10.53, 4.81, 7.92], [-8.19, 3.45, 8.35], [-9.82, 6.42, 8.34], [-10.2, 3.26, 8.81], [-11.94, 2.47, 8.57], [-7.49, 5.12, 8.45], [-7.33, 1.79, 9.09], [-9.32, 1.39, 8.76], [-6.95, 0.06, 8.7], [-10.15, 3.65, 10.61], [-7.33, 2.05, 10.97], [-10.7, 6.18, 11.92], [-8.13, 4.63, 12.27], [-10.15, 4.52, 12.36], [-10.05, 0.95, 12.57], [-11.9, 3.62, 12.65], [-7.25, 2.86, 12.7], [-7.44, 6.21, 12.97], [-9.3, 2.52, 13.13], [-6.8, 1.11, 13.54], [-9.99, 4.68, 14.37], [-7.48, 3.28, 14.76], [-9.19, 6.26, 14.94], [-9.53, 2.92, 15.23], [-11.24, 2.17, 15.27], [-6.77, 4.86, 15.36], [-6.64, 1.32, 15.56], [-8.67, 1.16, 15.63], [-12.33, 6.34, 16.02], [-9.37, 3.71, 16.91], [-6.71, 2.22, 17.3], [-9.91, 6.28, 18.18], [-7.41, 4.78, 18.57], [-9.44, 4.61, 18.64], [-9.3, 1.07, 18.85], [-11.18, 3.76, 18.94], [-6.54, 3.01, 18.98], [-6.71, 6.36, 19.27], [-8.6, 2.65, 19.44], [-12.43, 1.26, 19.84], [-9.28, 4.83, 20.67], [-6.77, 3.43, 21.06], [-8.47, 6.41, 21.24], [-8.82, 3.07, 21.52], [-10.52, 2.32, 21.57], [-12.4, 5.01, 21.65], [-12.26, 1.47, 21.86], [-7.95, 1.31, 21.93], [-11.61, 6.48, 22.32], [-8.65, 3.86, 23.2], [-12.34, 2.37, 23.6], [-9.2, 6.43, 24.48], [-6.69, 4.93, 24.87], [-8.73, 4.76, 24.94], [-8.59, 1.22, 25.15], [-10.46, 3.91, 25.23], [-12.17, 3.16, 25.28], [-12.34, 6.51, 25.56], [-7.88, 2.8, 25.74], [-11.71, 1.41, 26.14], [-8.56, 4.98, 26.96], [-12.41, 3.58, 27.38], [-7.75, 6.52, 27.59], [-8.12, 3.23, 27.79], [-9.75, 2.3, 27.7], [-11.75, 5.14, 28.05], [-11.54, 1.7, 28.18], [-7.21, 1.46, 28.19], [-11.0, 6.63, 28.77], [-8.1, 3.91, 29.49], [-11.29, 2.91, 29.7], [-8.09, 6.44, 30.02], [-12.29, 3.54, 32.3], [-7.9, 5.06, 31.22], [-8.06, 1.43, 30.69], [-9.86, 4.7, 31.47], [-10.76, 2.95, 31.54], [-10.6, 6.86, 30.58], [-7.71, 2.89, 31.77], [-10.51, 1.14, 32.15], [-10.04, 5.35, 52.56], [-7.89, 6.45, 51.99], [-10.15, 0.88, 50.02], [-10.03, 5.33, 48.06], [-7.91, 6.38, 47.42], [-10.03, 5.36, 45.64], [-7.9, 6.42, 45.01], [-10.16, 0.86, 43.06], [-10.04, 5.32, 41.11], [-7.91, 6.38, 40.47], [-10.03, 5.36, 38.69], [-7.9, 6.41, 38.04], [-10.07, 0.84, 36.03], [-10.2, 5.37, 33.98], [-7.96, 5.86, 32.98], [-5.81, 5.35, 52.56], [-3.67, 6.45, 51.99], [-5.92, 0.88, 50.02], [-5.8, 5.33, 48.06], [-3.68, 6.38, 47.42], [-5.8, 5.36, 45.64], [-3.67, 6.42, 45.01], [-5.93, 0.86, 43.06], [-5.81, 5.32, 41.11], [-3.68, 6.38, 40.47], [-5.8, 5.36, 38.69], [-3.67, 6.41, 38.07], [-6.03, 0.85, 36.07], [-5.66, 5.44, 34.0], [-3.57, 6.35, 33.84], [-8.02, 2.01, 52.56], [-5.87, 3.11, 51.99], [-7.95, 4.22, 50.02], [-8.0, 1.99, 48.06], [-5.88, 3.04, 47.42], [-8.0, 2.02, 45.64], [-5.87, 3.08, 45.01], [-7.95, 4.2, 43.06], [-8.01, 1.98, 41.11], [-5.88, 3.04, 40.47], [-8.0, 2.02, 38.69], [-5.88, 3.09, 38.05], [-7.95, 4.21, 36.01], [-8.03, 2.05, 34.06], [-5.75, 3.17, 33.59], [-1.59, 5.35, 52.56], [-12.12, 6.45, 51.99], [-1.69, 0.88, 50.02], [-1.58, 5.33, 48.06], [-12.13, 6.38, 47.42], [-1.57, 5.36, 45.64], [-12.12, 6.42, 45.01], [-1.7, 0.86, 43.06], [-1.58, 5.32, 41.11], [-12.13, 6.38, 40.47], [-1.57, 5.36, 38.69], [-12.12, 6.41, 38.07], [-1.7, 0.85, 36.19], [-1.57, 5.28, 34.28], [-12.25, 6.37, 33.81], [-3.79, 2.01, 52.56], [-1.64, 3.11, 51.99], [-3.72, 4.22, 50.02], [-3.78, 1.99, 48.06], [-1.65, 3.04, 47.42], [-3.77, 2.02, 45.64], [-1.65, 3.08, 45.01], [-3.73, 4.2, 43.06], [-3.78, 1.98, 41.11], [-1.65, 3.04, 40.47], [-3.77, 2.02, 38.69], [-1.65, 3.08, 38.07], [-3.76, 4.16, 36.16], [-3.81, 1.86, 34.29], [-1.75, 2.88, 33.61], [-12.24, 2.01, 52.56], [-10.1, 3.11, 51.99], [-12.17, 4.22, 50.02], [-12.23, 1.99, 48.06], [-10.11, 3.04, 47.42], [-12.23, 2.02, 45.64], [-10.1, 3.08, 45.01], [-12.18, 4.2, 43.06], [-12.24, 1.98, 41.11], [-10.11, 3.04, 40.47], [-12.23, 2.02, 38.69], [-10.09, 3.08, 38.04], [-12.16, 4.13, 36.15], [-12.25, 1.87, 34.22], [-10.02, 3.11, 33.58]], "largest_force_eV_per_A": 0.063}, "notes_on_the_results": {"warnings": ["Alone, the slab of CuNbO₃ has states deep in its gap, as a face that isn't fully reconstructed does. Its bare levels, the dipole and the work may therefore be far from a real surface's, and so may the line-up where the crystals hardly bond.", "The joined cell has rearranged, moving an atom of O in CuNbO₃ by 1.9 Å, and another search could end elsewhere."]}, "run_times": ["structure search with the learned potential PET-MAD and D3 (250 atoms): 855 s on 16 vCPUs (AMD EPYC).", "r²SCAN+rVV10 potentials and edges of a bulk crystal in our DFT code, 2 runs (5 to 20 atoms): 5 to 20 s each on 16 vCPUs (AMD EPYC, Intel Xeon).", "HSE06 band edges of a bulk crystal in our DFT code (20 atoms): 8 s on 60 vCPUs (AMD EPYC).", "HSE06 band edges of a bulk crystal in our DFT code (5 atoms): 8 s on 16 vCPUs (AMD EPYC).", "r²SCAN+rVV10 relaxation of a slab in our DFT code, 6 runs (90 to 250 atoms): 186 to 4,086 s each on 16 vCPUs (Intel Xeon).", "r²SCAN+rVV10 single point of a slab in our DFT code, 5 runs (90 to 250 atoms): 125 to 890 s each on 16 vCPUs (Intel Xeon)."]}